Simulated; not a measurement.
{"material": "amorphous Ge₂₂Si₁₁Te₆₇", "family": "chalcogenide glasses", "design": {"Ge": 22, "As": 0, "Sb": 0, "Si": 11, "Ga": 0, "chalcogens": {"Te": 100}}, "nominal_atomic_percent": {"Ge": 22, "Si": 11, "Te": 67.0}, "method": "One small cell of this glass, which a learned potential quenched from the melt. r²SCAN-D3 in the DFT code relaxed the atoms without spin, in a cell whose volume the potential had set, and HSE06 was run on the result. A gap lies between a cell's highest filled and lowest empty levels at Γ. The gap without tail states leaves about four orbitals per hundred atoms out of each band. The formation energy is from the elements' crystals, with no correction. The quench is many orders of magnitude faster than any real melt's, and the glass has no hydrogen or pores, so a deposited film may be denser or lighter. This composition may crystallise or unmix when it is really melted. In tests r²SCAN-D3 lowered the potential's resting cells by 20 to 75 meV/atom, so the potential's structures are approximate.", "check_against_measurements": "None of these values has been checked against measurements.", "atoms_in_the_cell": {"Ge": 18, "Si": 9, "Te": 55}, "shows_crystalline_order": false, "formation_energy_ev_per_atom": 0.045, "r2scan_gap_ev": 0.596, "r2scan_gap_without_tail_states_ev": 0.985, "hse06_gap_ev": 0.94, "hse06_gap_without_tail_states_ev": 1.353, "relaxation": {"converged": true, "steps": 45, "energy_change_ev": -2.982, "largest_force_left_ev_per_angstrom": 0.032}, "structure_from_the_learned_potential": {"cubic_cell_side_angstrom": 14.203, "positions_angstrom": {"Ge": [[8.264, 1.915, 2.394], [0.403, 4.711, 13.729], [5.041, 0.036, 2.471], [11.338, 9.706, 9.431], [5.041, 8.377, 12.894], [11.25, 3.907, 1.625], [1.673, 4.314, 5.104], [5.574, 7.076, 9.385], [1.867, 4.087, 11.859], [13.275, 0.375, 4.332], [1.391, 8.085, 4.313], [8.745, 13.621, 2.761], [13.022, 6.362, 10.233], [8.455, 14.071, 13.415], [11.23, 5.927, 12.202], [8.634, 12.992, 9.298], [3.89, 10.229, 9.976], [2.778, 13.281, 9.146]], "Si": [[6.298, 8.315, 2.349], [10.068, 4.189, 8.877], [2.763, 1.687, 14.16], [12.863, 7.434, 1.73], [4.271, 4.337, 12.124], [6.757, 7.464, 5.475], [3.955, 8.709, 2.26], [11.973, 12.752, 1.009], [1.194, 1.21, 6.647]], "Te": [[3.086, 11.138, 7.679], [8.688, 7.033, 7.02], [3.133, 10.048, 4.244], [9.537, 5.761, 0.475], [7.33, 8.953, 0.152], [8.775, 0.92, 7.761], [12.802, 0.812, 1.766], [5.401, 4.374, 9.899], [2.834, 13.702, 1.165], [12.392, 3.515, 13.062], [4.69, 0.788, 8.817], [13.506, 9.301, 3.301], [9.85, 3.226, 3.896], [7.697, 13.211, 5.164], [4.941, 13.196, 4.865], [13.756, 8.887, 9.975], [4.656, 7.207, 6.809], [10.986, 1.864, 9.153], [14.115, 7.311, 13.753], [1.674, 3.382, 1.475], [5.061, 2.164, 13.21], [11.416, 13.369, 5.743], [5.041, 5.888, 13.934], [12.986, 5.375, 3.114], [3.157, 2.734, 6.902], [13.931, 11.258, 0.329], [7.097, 13.977, 11.184], [10.485, 8.207, 1.351], [6.732, 6.037, 3.367], [8.136, 4.279, 7.206], [6.495, 10.022, 10.388], [14.081, 12.387, 12.02], [10.857, 13.106, 12.969], [3.121, 7.77, 10.486], [9.79, 8.552, 11.085], [7.204, 9.669, 4.294], [9.057, 4.803, 11.072], [11.012, 9.433, 6.83], [5.764, 2.502, 2.925], [8.78, 2.4, 14.083], [0.405, 0.168, 8.802], [13.078, 11.237, 6.318], [1.482, 13.616, 4.896], [2.856, 12.111, 11.57], [7.316, 11.168, 7.974], [2.618, 6.595, 2.543], [11.845, 5.725, 7.957], [1.437, 1.495, 12.03], [6.87, 12.812, 1.047], [0.885, 4.799, 9.608], [10.495, 11.53, 2.602], [11.169, 12.336, 9.676], [3.305, 9.85, 0.137], [13.568, 2.732, 5.67], [0.956, 6.62, 6.41]]}}, "structure_relaxed_by_dft": {"cubic_cell_side_angstrom": 14.203, "positions_angstrom": {"Ge": [[8.33, 1.626, 1.79], [0.317, 4.493, 14.055], [4.994, 0.006, 2.716], [11.303, 9.745, 9.327], [5.201, 8.123, 12.513], [11.102, 4.397, 1.339], [1.496, 4.727, 4.67], [5.513, 7.093, 8.921], [1.637, 3.863, 12.103], [13.595, 0.376, 4.384], [1.483, 8.268, 4.17], [8.556, 13.425, 2.647], [12.825, 6.421, 10.334], [9.079, 13.492, 13.785], [10.628, 6.501, 11.7], [8.636, 12.799, 9.707], [3.744, 10.281, 9.933], [2.946, 13.652, 9.536]], "Si": [[6.317, 8.567, 2.267], [10.082, 4.18, 8.767], [2.572, 1.466, 0.127], [12.691, 7.562, 1.743], [4.082, 3.879, 12.109], [6.663, 7.467, 5.28], [3.976, 8.928, 2.068], [12.252, 12.508, 1.237], [1.587, 1.654, 6.58]], "Te": [[2.871, 11.586, 7.876], [8.521, 6.963, 6.91], [3.11, 10.311, 4.012], [9.559, 6.23, 0.037], [7.236, 9.061, 0.004], [8.387, 1.173, 9.28], [13.02, 0.677, 1.868], [4.639, 3.652, 9.623], [2.728, 13.581, 1.522], [12.312, 3.116, 13.616], [5.107, 0.965, 9.024], [13.391, 9.38, 3.344], [9.76, 3.245, 3.203], [7.958, 13.906, 5.275], [5.118, 13.628, 5.251], [13.697, 8.855, 9.969], [4.48, 7.265, 6.477], [11.108, 1.9, 8.933], [14.047, 7.052, 13.869], [1.829, 3.327, 1.691], [4.771, 1.676, 13.124], [11.983, 13.676, 6.239], [5.219, 5.599, 13.552], [12.535, 5.552, 3.192], [3.35, 3.321, 6.092], [0.019, 10.902, 0.853], [7.541, 12.28, 11.993], [10.432, 8.573, 1.211], [6.753, 6.203, 3.082], [8.343, 4.174, 6.917], [6.346, 9.727, 9.778], [0.2, 12.227, 12.401], [11.479, 12.441, 13.032], [2.998, 7.797, 10.118], [9.681, 8.895, 11.198], [7.173, 9.781, 4.341], [8.82, 4.837, 10.84], [11.096, 9.497, 6.671], [6.0, 2.395, 2.645], [8.753, 1.911, 13.448], [0.922, 1.046, 8.957], [13.218, 11.213, 6.547], [1.756, 13.691, 5.25], [3.246, 12.15, 11.851], [7.214, 11.576, 7.824], [2.743, 6.717, 2.511], [11.761, 5.879, 8.002], [0.919, 1.334, 12.429], [6.421, 12.373, 1.547], [0.345, 4.501, 9.935], [10.544, 11.654, 2.93], [11.224, 12.39, 9.557], [3.259, 9.472, 13.9], [13.712, 2.798, 5.606], [0.68, 6.893, 6.201]]}}, "run_times": ["a learned potential's quench at 0.5 K/ps in LAMMPS, 4 melts to a run, 4 runs (400 atoms): 5,849 to 6,241 s each on 4 vCPUs (AMD EPYC).", "a learned potential's quench of 6 small cells in LAMMPS (81 atoms): 240 s on 4 vCPUs (AMD EPYC).", "r²SCAN-D3 relaxation, 6 runs (81 to 82 atoms): 158 to 759 s each on 16 vCPUs (AMD EPYC, Intel Xeon).", "r²SCAN-D3 single point, 6 runs (81 to 82 atoms): 9 to 37 s each on 16 vCPUs (AMD EPYC, Intel Xeon).", "HSE06 single point, 6 runs (81 to 82 atoms): 27 to 60 s each on 16 vCPUs (AMD EPYC, Intel Xeon)."]}